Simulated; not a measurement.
{"property": "segregation of a dopant, solute or vacancy to a planar fault", "host": "SiC", "host_structure": "6H", "fault": "single Shockley stacking fault (4,2) on (0 0 0 1)", "guest": "N on a site of Si, at a charge of +1", "series": ["Guests on sites of Si at the single Shockley stacking fault (4,2) on (0 0 0 1) in 6H-SiC"], "definition": "A segregation energy is that of the cell with the guest at a site, less that with it at the reference, 13.5 Å from the fault's middle. A negative one means that the fault binds the guest. The fault's numbers are Zhdanov's, counted towards the Si face. The cell has a uniform background of opposite charge, and no free carriers. The record is for this charge alone, which needn't be the stable one. The fault is polar: in r²SCAN an electron's potential energy steps by +0 eV across it, as the height rises towards the cation face. So a positive guest lies 0.000 eV higher anywhere below the fault, until free carriers screen the step. Its energies are shifted to count from the crystal on the other side, with the repeated cell's own field taken out. Every method takes r²SCAN's step, so they agree more than they otherwise would. The perfect crystal has three unlike sites, of which two were tried far from the fault, and the reference is the lower, which is cubic. Far from the fault the hexagonal one lies 0.093 eV higher in r²SCAN, and that much of such a site's energy isn't the fault's doing.", "method": "r²SCAN, with plane waves and PAW, in a fixed periodic cell of 288 sites, in which the faults lie 30 Å apart and the guest 10.7 Å from its images. The learned potential PET-MAD, which knows no charge, relaxed 24 starts, with the guest or its neighbours pushed off each site. r²SCAN relaxed every atom, from each ideal site, shaken and without symmetry. The plane waves faded out smoothly about a cutoff of 510 eV, with Gaussian smearing of 0.01 eV, and energies are taken to zero width. The k-mesh was 2×2×1, shifted off Γ. The DFT code's search for lower electronic states ran on each final structure, and included magnetic ones. HSE06 and PBEsol repeated the main sites as single points on r²SCAN's structures, at 480 and 480 eV. The structures were scaled by 1.000 for PBEsol, which brings the pure host to that functional's own volume. There is no spin–orbit coupling, and no vibration or temperature. Neighbours are listed out to 2.30 Å, or to 1.22 times the nearest one's distance if that is more.", "known_errors": "No segregation energy has been checked against a measurement. Wider or longer cells moved ten guests' energies by 0.003 eV (3%) on average, and at most by 0.019. A search with about three times the starts, and harder shakes, changed one of 32 cases drawn at random by over 0.01 eV: an interstitial H, by 0.08. None of those guests had a lone pair.", "segregation_energy_on_the_site_nearest_the_fault's_middle_eV": {"r2SCAN": 0.096, "HSE06": 0.106, "PBEsol": 0.104}, "agreement": "The methods agree on the sign. They span 0.01, or 10% of their mean size.", "lowest_site_near_the_fault": {"height_ang": -3.47, "segregation_energy_eV": {"r2SCAN": 0.046, "HSE06": 0.054, "PBEsol": 0.056}}, "sites": [{"height_ang": -0.95, "segregation_energy_eV": {"r2SCAN": 0.096, "HSE06": 0.106, "PBEsol": 0.104}, "r2SCAN": {"without_the_guest": {"stacking": "cubic", "neighbours_ang": "4 C at 1.886", "bader_charge_e": 2.89}, "neighbours_ang": "1 C at 1.680, 3 C at 1.688", "move_off_the_site_ang": 0.01, "bader_charge_e": -0.61, "gap_on_a_mesh_that_misses_the_band_edges_eV": 1.87}}, {"height_ang": 1.57, "segregation_energy_eV": {"r2SCAN": 0.136, "HSE06": 0.145, "PBEsol": 0.144}, "r2SCAN": {"without_the_guest": {"stacking": "hexagonal", "neighbours_ang": "3 C at 1.886, 1 C at 1.894", "bader_charge_e": 2.89}, "neighbours_ang": "3 C at 1.681, 1 C at 1.714", "move_off_the_site_ang": 0.01, "bader_charge_e": -0.61, "gap_on_a_mesh_that_misses_the_band_edges_eV": 1.86}}, {"height_ang": -3.47, "segregation_energy_eV": {"r2SCAN": 0.046, "HSE06": 0.054, "PBEsol": 0.056}, "r2SCAN": {"without_the_guest": {"stacking": "cubic", "neighbours_ang": "4 C at 1.886", "bader_charge_e": 2.89}, "neighbours_ang": "1 C at 1.680, 3 C at 1.688", "move_off_the_site_ang": 0.0, "bader_charge_e": -0.61, "gap_on_a_mesh_that_misses_the_band_edges_eV": 1.88}}, {"height_ang": 4.09, "segregation_energy_eV": {"r2SCAN": 0.057}, "r2SCAN": {"without_the_guest": {"stacking": "cubic", "neighbours_ang": "4 C at 1.885", "bader_charge_e": 2.9}, "neighbours_ang": "4 C at 1.678", "move_off_the_site_ang": 0.0, "bader_charge_e": -0.62, "gap_on_a_mesh_that_misses_the_band_edges_eV": 1.81}}, {"height_ang": -13.54, "role": "the reference", "stands_at_eV": 0.0, "r2SCAN": {"without_the_guest": {"stacking": "cubic", "neighbours_ang": "4 C at 1.885", "bader_charge_e": 2.9}, "neighbours_ang": "4 C at 1.678", "move_off_the_site_ang": 0.0, "bader_charge_e": -0.62, "gap_on_a_mesh_that_misses_the_band_edges_eV": 1.89}}, {"height_ang": 14.16, "segregation_energy_eV": {"r2SCAN": 0.093}, "r2SCAN": {"without_the_guest": {"stacking": "hexagonal", "neighbours_ang": "3 C at 1.886, 1 C at 1.894", "bader_charge_e": 2.88}, "neighbours_ang": "3 C at 1.681, 1 C at 1.715", "move_off_the_site_ang": 0.01, "bader_charge_e": -0.61, "gap_on_a_mesh_that_misses_the_band_edges_eV": 1.94}}], "clean_fault_r2SCAN": {"energy_mJ_per_m2": 2.3, "expansion_along_the_normal_ang": 0.0, "volume_for_each_site_ang3": 10.33}, "perfect_crystal_r2SCAN": {"space_group": "P6_3mc (186)", "unstrained_cell_to_which_the_indices_refer": {"a_ang": 3.079, "b_ang": 3.079, "c_ang": 15.107, "alpha": 90.0, "beta": 90.0, "gamma": 120.0}, "bulk_modulus_at_fixed_shape_and_sites_GPa": 227, "unstrained_gap_eV": 2.4}, "structures_r2SCAN": {"about": "The atoms are those nearest the guest, in Å from it, with z along the fault's normal.", "cell_ang": [[9.236, -5.332, 0.0], [0.0, 10.664, 0.0], [-1.539, -0.889, 30.214]], "at_a_height_of_-0.95_ang": ["N 0.000 0.000 0.000", "C 0.000 0.000 1.680", "C -1.377 -0.795 -0.564", "C 1.378 -0.795 -0.564", "C 0.000 1.591 -0.564", "Si 1.544 0.891 2.467", "Si 0.000 -1.783 2.467", "Si -1.544 0.891 2.467", "Si 1.549 2.622 0.015", "Si 3.046 0.031 0.015", "Si -1.496 -2.653 0.015", "Si 1.496 -2.653 0.015", "Si -3.045 0.031 0.015", "Si -1.549 2.622 0.015", "Si -1.498 -0.865 -2.509", "Si 1.498 -0.865 -2.509", "Si 0.000 1.730 -2.509"], "at_the_reference": ["N 0.000 0.000 0.000", "C 1.369 0.790 -0.562", "C -1.369 0.790 -0.562", "C 0.000 -1.581 -0.562", "C -0.001 0.000 1.681", "Si 0.000 1.783 2.465", "Si 1.544 -0.892 2.465", "Si -1.545 -0.892 2.465", "Si 1.495 2.652 0.017", "Si 3.044 -0.031 0.017", "Si -1.549 -2.621 0.017", "Si 1.549 -2.621 0.017", "Si -3.044 -0.031 0.017", "Si -1.495 2.652 0.017", "Si -1.502 0.868 -2.512", "Si 0.000 -1.735 -2.512", "Si 1.503 0.868 -2.512", "C 0.000 0.000 -3.175"]}, "run_times": ["r²SCAN relaxation of the perfect crystal, in the DFT code (12 atoms): 18 s on 8 vCPUs (AMD EPYC).", "r²SCAN relaxation of a fault, with single points of it and of the perfect crystal, in the DFT code, 2 runs (24 to 36 atoms): 71 to 81 s each on 16 vCPUs (AMD EPYC, Intel Xeon 6975P-C).", "a search of a guest's sites and forms on the learned potential PET-MAD (288 atoms): 147 s on 16 vCPUs (Intel Xeon).", "r²SCAN runs of the wide cell without a guest, in the DFT code, 2 runs (288 atoms): 22 to 174 s each on 16 vCPUs (AMD EPYC 9755, Intel Xeon).", "r²SCAN relaxation and single point of a guest at one site, in the DFT code, 6 runs (288 atoms): 188 to 399 s each on 16 vCPUs (AMD EPYC, Intel Xeon).", "HSE06 single points on r²SCAN's structures, in the DFT code (288 atoms): 1,369 s on 32 vCPUs (Intel Xeon).", "PBEsol search for the perfect crystal's volume, in the DFT code (12 atoms): 4 s on 8 vCPUs (AMD EPYC).", "PBEsol single points on r²SCAN's structures, in the DFT code, 4 runs (288 atoms): 138 to 231 s each on 16 vCPUs (AMD EPYC 9755, Intel Xeon 6975P-C)."]}